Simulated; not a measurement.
{"formula": "SrAs2O4", "space_group": "C2/m", "property": "effective masses", "method": {"name": "r²SCAN+rVV10 without spin–orbit coupling or phonons, as the bare bands' conductivity masses, averaged over each edge's carriers at 300 K", "program": "The DFT code and BoltzTraP2 26.3.1", "known_error": "In our tests against HSE06 with spin–orbit coupling, r²SCAN's mean masses were 8% off for the electrons of 12 semiconductors and 13% off for the holes of nine, which were mostly too light."}, "notes": ["The layers lie in the bc plane.", "A carrier's mass is the harmonic mean over directions.", "The distance to the next band is the least at one k-point, among the states within 0.1 eV of the edge.", "Coordinates of k are in the reciprocal axes of the conventional cell.", "The remaining notes are on the crystal's structure and ground state.", "The gap in r²SCAN+rVV10 is typically 20 to 30% too narrow, by our tests."], "caution": "The crystal's structure or ground state is in some doubt; see the notes after the results.", "structure": {"cell": {"a": 17.894, "b": 4.121, "c": 6.495, "beta": 94.86}, "sites": [["Sr", "4i", 0.2469, 0, 0.249], ["As", "4i", 0.093, 0, 0.7891], ["As", "4i", 0.4069, 0, 0.5669], ["O", "4i", 0.1007, 0, 0.5106], ["O", "4i", 0.1853, 0, 0.8927], ["O", "4i", 0.3139, 0, 0.6198], ["O", "4i", 0.3963, 0, 0.2854]], "relaxed_in": "r²SCAN+rVV10", "starting_structure": "a guess, made by putting other elements into another crystal's structure, and relaxing or resizing it with learned potentials"}, "values": {"electron_mass_mₑ": 1.1, "electron_masses_by_direction_mₑ": {"at 2° from c": 0.64, "along b": 1.1, "at 2° from the normal to the bc plane": 4.7}, "electron_mass_within_layers_mₑ": 0.82, "electron_density_of_states_mass_mₑ": 1.9, "effective_density_of_conduction_states_at_300_K_per_cm3": 6.5e+19, "conduction_bottom_at": "zone-boundary point k = (1, 0, −0.5)", "distance_to_the_next_conduction_band_eV": 0.01, "hole_mass_mₑ": 1.5, "hole_masses_by_direction_mₑ": {"along b": 0.51, "at 19° from [101]": 19, "at 31° from [10−1]": 24}, "hole_mass_within_layers_mₑ": 1.0, "hole_density_of_states_mass_mₑ": 7.9, "effective_density_of_valence_states_at_300_K_per_cm3": 5.6e+20, "valence_top_at": "near k = (1, 0.32, 0)", "distance_to_the_next_valence_band_eV": 0.0}, "ground_state": {"method": "r²SCAN+rVV10", "program": "dft", "energy_above_hull_meV_per_atom": 65, "magnetic_order": "none"}, "notes_on_the_results": {"notes": ["The remaining notes are on the crystal's structure and ground state.", "Another structure of this formula, one built by analogy with a form of SrBi₂O₄, in space group C2, lies 52 meV per atom below the crystal."]}, "run_times": {"this_property": ["r²SCAN+rVV10 single point with band energies, 5 runs (14 atoms, 36 k-points): from 8 s (bands at 69 k-points) to 14 s (bands at 320 k-points) on 16 vCPUs (AMD EPYC), summing to 58 s.", "r²SCAN+rVV10 single point with band energies, 2 runs (14 atoms, 36 k-points): 9 s (bands at 1 k-point) and 16 s (bands at 27 k-points) on 4 vCPUs (AMD EPYC).", "BoltzTraP2, band interpolation and Boltzmann transport (14 atoms, 6 bands, 610 irreducible k-points): 27 s on 4 vCPUs (Intel Xeon).", "Together these used 19 vCPU-minutes."]}}